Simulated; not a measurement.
{"formula": "Ta2CTe2", "space_group": "R-3m", "property": "orbital make-up of the electronic states", "method": {"name": "r²SCAN+rVV10, with Löwdin's projections of the states", "program": "our DFT code", "known_error": "In our tests on 61 crystals, our DFT code and VASP agreed within 0.05 eV on a centre and 1 point on a share nine times in ten, but another choice of orbitals often changes a share by 10 to 60% of itself, and typically moves a centre by 0.1 eV, or by 0.3 for an early metal's d and 0.7 for a metal's p."}, "notes": ["Our DFT code projects the states on free atoms' orbitals, made orthogonal by Löwdin's method, and our own script averages over energy, so counts and shares are approximate.", "A shell's centre is the mean energy of the middle 80% of its filled states, over all its element's atoms, and its marks are the means around their 10% and 90% points. Its count includes its share of the bonds, so a formally empty shell has one too.", "Energies are from the Fermi level, and states are counted down to −17 eV. A shell may have gaps between its marks, so its centre is a mean and needn't be a level. Weight in a distant band can pull a mark far out, and the centre too.", "Densities of states are of both spins, and are converged to about 5%, except beside narrow peaks and in dips. Those at the Fermi level are averaged over about 0.1 eV, so beside a steep edge they take in its tail.", "The rest of the states lies in shells that aren't named, such as most elements' outer s, or in no orbital, as between the atoms. Most metals' empty p shells aren't projected on, so their neighbours' counts and shares take in part of that weight.", "These states are calculated without spin–orbit coupling, which would split Ta 5d and Te 5p."], "values": {"filled_shells": {"Ta 5d": {"electrons_per_atom": 3.9, "centre_eV": -3.73, "lower_mark_eV": null, "upper_mark_eV": -0.9}, "C 2p": {"electrons_per_atom": 3.4, "centre_eV": -4.92, "lower_mark_eV": -6.7, "upper_mark_eV": -2.6}, "Te 5s": {"electrons_per_atom": 1.8, "centre_eV": -11.66, "lower_mark_eV": -13.3, "upper_mark_eV": -6.5}, "Te 5p": {"electrons_per_atom": 4.2, "centre_eV": -3.48, "lower_mark_eV": -6.1, "upper_mark_eV": -1.1}}, "states_at_the_fermi_level_per_eV_per_atom": 0.21, "mean_states_per_eV_per_atom_in_ranges_from_the_fermi_level": {"−1.5 to 0 eV": 0.4, "−0.3 to 0 eV": 0.097, "0 to 0.3 eV": 0.34, "0 to 1.5 eV": 0.35}, "shares_at_the_fermi_level_percent": {"Ta 5d": 66, "Te 5p": 28, "C 2p": 2, "Te 5s": 1, "the rest": 4}, "states_at_the_fermi_level_per_eV_per_atom_of_its_element": {"Ta 5d": 0.34, "C 2p": 0.019, "Te 5s": 0.005, "Te 5p": 0.15}}, "structure": {"cell": {"a": 3.42, "c": 29.803}, "sites": [["Ta", "6c", 0, 0, 0.3701], ["C", "3a", 0, 0, 0], ["Te", "6c", 0, 0, 0.2292]], "relaxed_in": "r²SCAN+rVV10", "starting_structure": "a guess, made by putting other elements into another crystal's structure, and relaxing or resizing it with learned potentials"}, "ground_state": {"method": "r²SCAN+rVV10", "program": "our DFT code", "energy_above_hull_meV_per_atom": 9, "magnetic_order": "none"}, "notes_on_the_results": {"notes": ["Part of Ta 5d lies far down, among the s bands, which pull its lower mark down to −9.3 eV, so that isn't given as a value.", "Within 1.5 eV of the Fermi level the density of states, per eV and atom and averaged over about 0.1 eV, is highest (0.69) at −0.90 eV. It stays above half of that from −1.28 to −0.43 eV. Within 1.5 eV of the Fermi level it is lowest (0.089) at −0.20 eV.", "The remaining notes are on the crystal's structure and ground state.", "The crystal lies 9 meV per atom above another structure of this formula, one built by analogy with a form of Ta₂CS₂, in space group P-3m1."]}, "run_times": {"this_property": ["Our DFT code, r²SCAN+rVV10 single point with density of states (5 atoms, 12×12×12 k-mesh, 22×22×22 k-mesh for the density of states): 27 s on 16 vCPUs (Intel Xeon)."]}}